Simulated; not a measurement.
{"material": "amorphous Si₈₁Sr₁₉ oxide", "family": "silicate, aluminate and oxynitride glasses", "design": {"Al": 0, "Mg": 0, "Sr": 19, "La": 0, "Y": 0, "Sc": 0, "Ta": 0, "Ti": 0, "nitrogen": 0}, "nominal_atomic_percent": {"Si": 28.83, "Sr": 6.76, "O": 64.41}, "method": "One small cell of this glass, which a learned potential quenched from the melt. r²SCAN in the DFT code relaxed the atoms without spin, in a cell whose volume the potential had set, and HSE06 was run on the result. A gap lies between a cell's highest filled and lowest empty levels at Γ, so tail and defect states count. The formation energy is from the elements' crystals and O₂ and N₂ molecules, with no correction. The quench is many orders of magnitude faster than any real melt's, and the glass has no hydrogen or pores, so a deposited film may be denser or lighter. This composition may crystallise or unmix when it is really melted.", "check_against_measurements": "None of these values has been checked against measurements.", "atoms_in_the_cell": {"O": 51, "Si": 23, "Sr": 5}, "shows_crystalline_order": false, "formation_energy_ev_per_atom": -2.996, "r2scan_gap_ev": 4.605, "hse06_gap_ev": 5.626, "relaxation": {"converged": true, "steps": 8, "energy_change_ev": -0.138, "largest_force_left_ev_per_angstrom": 0.05}, "structure_from_the_learned_potential": {"cubic_cell_side_angstrom": 10.607, "positions_angstrom": {"O": [[7.438, 4.991, 7.454], [2.487, 4.005, 2.098], [3.656, 9.792, 1.322], [6.164, 10.156, 1.248], [10.464, 1.27, 9.731], [6.49, 10.138, 7.627], [1.728, 0.372, 8.122], [5.136, 5.31, 1.417], [7.536, 1.703, 1.423], [10.379, 5.785, 1.269], [3.477, 6.505, 8.295], [8.433, 10.286, 10.532], [1.798, 8.425, 4.363], [3.031, 6.523, 0.326], [2.328, 1.43, 0.703], [1.704, 4.631, 6.771], [8.969, 6.382, 5.772], [4.905, 9.289, 9.562], [0.45, 3.475, 3.784], [1.355, 9.755, 0.079], [6.56, 3.697, 0.067], [2.09, 0.245, 5.442], [7.914, 10.393, 5.293], [8.144, 7.401, 8.487], [8.047, 1.942, 9.431], [9.117, 3.648, 0.574], [8.78, 0.54, 7.559], [0.577, 7.105, 7.709], [3.076, 2.288, 6.9], [6.621, 1.905, 6.414], [1.412, 5.276, 9.299], [5.251, 7.759, 1.033], [2.906, 3.571, 4.649], [1.703, 5.795, 4.039], [6.15, 5.938, 9.512], [5.07, 1.25, 9.304], [5.749, 6.9, 7.116], [9.0, 3.724, 5.582], [10.159, 9.664, 8.874], [7.736, 5.851, 1.077], [8.447, 10.176, 2.648], [3.575, 6.982, 5.597], [3.75, 4.193, 9.74], [4.017, 10.411, 7.246], [9.13, 1.768, 3.9], [10.341, 10.049, 4.543], [4.287, 4.668, 6.622], [9.952, 4.754, 7.772], [1.595, 10.486, 2.752], [8.712, 4.309, 3.02], [3.649, 7.059, 2.944]], "Si": [[7.674, 0.068, 1.307], [6.388, 5.322, 0.365], [3.023, 5.596, 9.57], [0.772, 5.534, 7.774], [9.019, 0.551, 9.198], [8.848, 5.023, 6.56], [8.939, 0.188, 4.082], [1.882, 4.238, 3.545], [5.126, 10.5, 8.464], [4.263, 6.32, 6.89], [2.67, 7.067, 4.243], [2.727, 0.676, 6.886], [2.233, 10.551, 1.249], [7.37, 0.561, 6.685], [4.992, 9.278, 0.567], [7.857, 2.706, 0.207], [4.165, 6.648, 1.488], [0.813, 10.575, 9.368], [9.057, 4.999, 1.59], [9.473, 3.345, 4.101], [6.943, 6.432, 8.138], [2.949, 3.77, 6.232], [1.357, 9.975, 4.268]], "Sr": [[9.475, 8.503, 6.663], [0.979, 3.4, 0.289], [5.729, 3.216, 8.126], [10.082, 7.463, 10.029], [4.329, 2.687, 0.924]]}}, "structure_relaxed_by_dft": {"cubic_cell_side_angstrom": 10.607, "positions_angstrom": {"O": [[7.445, 4.948, 7.532], [2.467, 4.081, 2.098], [3.697, 9.882, 1.283], [6.218, 10.057, 1.252], [10.516, 1.28, 9.694], [6.541, 10.112, 7.619], [1.769, 0.321, 8.122], [5.127, 5.302, 1.404], [7.431, 1.692, 1.399], [10.367, 5.747, 1.282], [3.469, 6.47, 8.27], [8.455, 10.331, 10.534], [1.807, 8.427, 4.358], [3.025, 6.495, 0.312], [2.316, 1.503, 0.769], [1.714, 4.638, 6.775], [8.898, 6.355, 5.802], [4.947, 9.273, 9.548], [0.414, 3.522, 3.744], [1.397, 9.799, 0.069], [6.558, 3.709, 0.05], [2.111, 0.22, 5.444], [7.942, 10.412, 5.283], [8.125, 7.381, 8.521], [8.089, 1.971, 9.435], [9.09, 3.617, 0.661], [8.797, 0.553, 7.564], [0.607, 7.122, 7.617], [3.055, 2.276, 6.893], [6.631, 1.891, 6.412], [1.376, 5.338, 9.298], [5.197, 7.752, 1.042], [2.864, 3.56, 4.633], [1.649, 5.803, 4.087], [6.106, 5.959, 9.531], [5.137, 1.232, 9.312], [5.758, 6.852, 7.11], [9.02, 3.702, 5.631], [10.159, 9.652, 8.883], [7.741, 5.842, 1.07], [8.474, 10.222, 2.641], [3.565, 6.96, 5.594], [3.669, 4.151, 9.719], [4.082, 10.448, 7.231], [9.127, 1.803, 3.886], [10.365, 10.083, 4.514], [4.285, 4.634, 6.597], [9.958, 4.792, 7.792], [1.64, 10.484, 2.747], [8.671, 4.366, 3.084], [3.601, 7.008, 2.939]], "Si": [[7.678, 0.076, 1.303], [6.389, 5.326, 0.367], [3.004, 5.583, 9.554], [0.777, 5.559, 7.746], [9.051, 0.57, 9.193], [8.83, 5.009, 6.596], [8.957, 0.222, 4.081], [1.851, 4.265, 3.542], [5.184, 10.49, 8.46], [4.268, 6.282, 6.875], [2.647, 7.049, 4.256], [2.754, 0.66, 6.883], [2.254, 10.606, 1.238], [7.395, 0.565, 6.685], [5.003, 9.272, 0.551], [7.838, 2.706, 0.212], [4.136, 6.621, 1.484], [0.815, 10.552, 9.343], [9.041, 4.993, 1.633], [9.454, 3.38, 4.125], [6.94, 6.408, 8.161], [2.936, 3.752, 6.219], [1.376, 9.979, 4.257]], "Sr": [[9.424, 8.45, 6.65], [0.95, 3.441, 0.278], [5.722, 3.196, 8.099], [10.115, 7.403, 10.007], [4.326, 2.717, 0.964]]}}, "run_times": ["a learned potential's quench at 7 K/ps in LAMMPS, 4 melts to a run, 4 runs (399 atoms): 4,947 to 5,029 s each on 4 vCPUs (AMD EPYC).", "a learned potential's quench of 6 small cells in LAMMPS (79 atoms): 278 s on 4 vCPUs (AMD EPYC).", "r²SCAN relaxation, 6 runs (79 to 81 atoms): 33 to 74 s each on 16 vCPUs (AMD EPYC, Intel Xeon).", "r²SCAN single point, 6 runs (79 to 81 atoms): 6 to 11 s each on 16 vCPUs (AMD EPYC, Intel Xeon).", "HSE06 single point, 6 runs (79 to 81 atoms): 20 to 70 s each on 16 vCPUs (AMD EPYC, Intel Xeon)."]}